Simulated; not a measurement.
{"formula": "RbGdTe2O8", "space_group": "C2/c", "property": "Bader charges", "method": {"name": "r²SCAN, with Bader's analysis of the density", "program": "our DFT code", "known_error": "In our tests on over 100 crystals, our DFT code's and VASP's mean charges of an element differed by 0.01 e in the median, and by about 0.3 e at most, in perchlorates, where our DFT code's match a calculation with all the electrons."}, "notes": ["A Bader charge is not an oxidation state: in a salt it's usually smaller, and in an alloy it also counts how the atoms share the space.", "Our own script averages the atoms' charges, and gives any maximum of the density on a bond between two like atoms of a non-metal or metalloid to those atoms.", "The values leave out spin–orbit coupling.", "The remaining notes are on the crystal's structure and ground state.", "The gap in r²SCAN is typically 20 to 30% too narrow, by our tests.", "r²SCAN can choose the wrong magnetic order, or give one to a crystal that really has none."], "caution": "The crystal's structure or ground state is in some doubt; see the notes after the results.", "structure": {"cell": {"a": 10.672, "b": 10.829, "c": 7.279, "beta": 129.28}, "sites": [["Rb", "4e", 0, 0.2004, 0.25], ["Gd", "4e", 0, 0.7862, 0.25], ["Te", "8f", 0.1907, 0.4889, 0.6973], ["O", "8f", 0.0222, 0.3922, 0.9697], ["O", "8f", 0.1288, 0.0822, 0.686], ["O", "8f", 0.1824, 0.4308, 0.4327], ["O", "8f", 0.224, 0.1602, 0.141]], "relaxed_in": "r²SCAN", "starting_structure": "a guess, made by putting other elements into another crystal's structure, and relaxing or resizing it with learned potentials"}, "values": {"mean_charges_e": {"Rb": 0.87, "Gd": 2.26, "Te": 3.42, "O": -1.25}, "mean_basin_volumes_Å3": {"Rb": 22.4, "Gd": 14.4, "Te": 8.8, "O": 13.5}}, "ground_state": {"method": "r²SCAN", "program": "our DFT code", "energy_above_hull_meV_per_atom": 0, "magnetic_order": "antiferromagnetic", "kind_of_order_is_decided_in_this_method": false}, "notes_on_the_results": {"notes": ["The remaining notes are on the crystal's structure and ground state.", "The magnetic order is undecided, since the lowest states are too close to rank with confidence.", "The gap depends on the order: in r²SCAN and on the same k-points, another state, with a net moment of 7.0 μB per formula unit, has a gap that is 0.07 eV narrower."]}, "run_times": {"this_property": ["Our DFT code, r²SCAN single point with Bader charges (24 atoms, 5×5×5 k-mesh, spin-polarised): 2.3 min on 16 vCPUs (Intel Xeon)."]}}